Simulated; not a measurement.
{"property": "nucleation of a metal on a surface: a small cluster, flat against heaped", "metal": "In", "atoms": 6, "substrate": "monolayer WSe₂", "series": ["In clusters on monolayer WSe₂, by the number of atoms", "Clusters of 6 atoms on monolayer WSe₂, by the metal", "Clusters of 6 In atoms, by the substrate"], "slab": "It's one free-standing layer. Its cell has 48 atoms.", "method": "Plane-wave PAW DFT, with a dipole correction, a 2×2 k-mesh and 0.03 eV of Gaussian smearing, from which the energies are extrapolated to none. r²SCAN+rVV10 (cutoff 450 eV) chose the structures. PBEsol (420 eV) and rev-vdW-DF2 (420 eV) relaxed those again wherever they give a value, with no wider search. Each of these has its own lattice constant. HSE06+D3(BJ) (420 eV) gives single points on r²SCAN+rVV10's structures. In the DFT code each final energy had a search for lower electronic states with collinear spins, which doesn't try every magnetic order. There is no spin–orbit, zero-point or thermal term, and no vibrations were calculated. The free atom is in each method's lowest state, which needn't be the real atom's.", "search": "The learned potentials PET-MAD-S v1.6.0 and PET-OMat-S v1.0.0 (with D3) and a third one relaxed 490 random, grown and altered starts, and any that split or came within 4.3 Å of its periodic image was dropped. r²SCAN+rVV10 at 450 eV on a 1×1 k-mesh shifted off Γ began to relax 21 of their low structures, and went on with 8, of which 4 had the full settings. A potential also chose some of the relaxations' steps, but every structure here ends on DFT's own forces (at most 0.06 eV/Å, or 0.08 in the other relaxed methods).", "definitions": "A cluster is heaped if an atom sits on top of others, or stands over 1.2 Å above one and clearly further from the slab, so an upright one counts. Any other is called flat, and can be tilted, puckered or even three-dimensional. Either may be a saddle. One under which a bond of the slab has parted counts apart, as reacted. Reactions, alloying and defects weren't searched for. But for their difference, the energies are of the lower of flat and heaped, and a positive binding is a gain.", "known_errors": "This method missed our own marks against measurements. In r²SCAN+rVV10, dimers' binding on metals had a median error of 47% (0.09 eV; always guessing the measured median gives 34%), too strong in 6 of 14, with the right sign in 10 of 11 changes over 0.1 eV. Lone atoms' binding, nearly all on metals, had a median error of 26% (0.53 eV; always guessing the measured median gives 15%), too strong in 21 of 26, with the right sign in 48 of 62 changes over 0.1 eV. Whether the flat cluster of six is the lower gave the observed wetting in 50 of 59 pairs, and wrongly said 'wets' in 9 and 'does not wet' in 0, while guessing that metals alone are wetted gets 50. No nitride, silica or passivated face was among these. A search of twice the effort from another seed, on 25 random pairs of this sort, ended over 0.1 eV lower for 8 of 129 structures and as much higher for 1 (by at most 1.2 eV, or 11% of that one's binding against free atoms). It found 6 forms that the first hadn't, and missed 3. With a denser mesh (and a metal one layer thicker) or a wider sheet, the binding per atom of 12 clusters of four against free atoms moved by at most 0.09 eV (2%). Heaped less flat moved by at most 0.11 eV (10% of its mean size), but for one case whose new search missed the lowest heap, by 2.0 eV.", "doubts": ["Some of these results are doubtful; see the notes after them."], "energies_eV": {"heaped less flat, for the whole cluster (positive if flat is lower)": {"r²SCAN+rVV10": -0.12, "PBEsol": -0.37, "rev-vdW-DF2": -0.24, "HSE06+D3(BJ)": 0.26}, "binding per atom, against lone adatoms": {"r²SCAN+rVV10": 0.89, "PBEsol": 0.9, "rev-vdW-DF2": 0.78, "HSE06+D3(BJ)": 0.81}, "binding of the last atom, against a lone adatom": {"r²SCAN+rVV10": 1.4, "PBEsol": 1.45, "rev-vdW-DF2": 1.26}, "binding per atom, against free atoms": {"r²SCAN+rVV10": 1.8, "PBEsol": 1.88, "rev-vdW-DF2": 1.72, "HSE06+D3(BJ)": 1.91}, "binding against two clusters, of 4 and 2 atoms": {"r²SCAN+rVV10": 1.63, "PBEsol": 1.79, "rev-vdW-DF2": 1.5, "HSE06+D3(BJ)": 1.39}, "binding against two clusters, of 3 and 3 atoms": {"r²SCAN+rVV10": 2.28, "PBEsol": 2.45, "rev-vdW-DF2": 2.08}}, "agreement_on_the_sign": {"heaped less flat, for the whole cluster (positive if flat is lower)": "the methods disagree", "binding per atom, against lone adatoms": "all 4 methods agree"}, "structures_in_r²SCAN+rVV10": {"surface_cell_ang": [[13.2, 0.0], [6.6, 11.43]], "flat": {"shape": "planar", "raised_atoms": 0, "distances_between_neighbours_ang": [2.96, 2.98, 3.06, 3.1, 3.11, 3.12, 3.14, 3.48, 3.6], "each_atom's_nearest_in_the_slab_ang": ["Se 2.96", "Se 2.84", "Se 2.93", "Se 3.05", "Se 3.03", "Se 3.03"], "heights_over_the_clean_slab's_highest_atom_but_H_ang": [2.93, 2.72, 2.81, 3.03, 2.99, 3.01], "largest_move_of_a_slab_atom_but_H_ang": 0.07, "bader_charge_e": 0.59, "atoms'_Hirshfeld_moments_muB": [0.0, 0.0, 0.0, 0.0, 0.0, 0.0], "moment_of_the_cell_muB": 0.0, "highest_filled_and_lowest_empty_level_on_the_mesh_from_the_vacuum_eV": [-3.99, -3.64], "binding_within_the_cluster_lifted_off_and_frozen_eV": 8.5, "binding_of_that_frozen_cluster_to_the_slab_eV": 2.19, "distance_to_its_periodic_image_ang": 6.6, "atoms_from_its_middle_ang": ["In -3.07 -0.45 0.01", "In 0.51 -0.77 -0.19", "In -1.20 1.85 -0.10", "In 1.70 2.49 0.11", "In 3.53 -0.03 0.08", "In -1.46 -3.09 0.09"], "nearest_slab_atoms_ang": ["Se 0.24 -0.32 -2.98", "Se -1.40 2.51 -2.95", "Se -3.03 -0.31 -2.94", "Se -1.40 -3.14 -2.93", "Se 3.51 -0.31 -2.94", "Se 1.88 2.52 -2.93"]}, "heaped": {"shape": "three-dimensional", "raised_atoms": 2, "distances_between_neighbours_ang": [2.88, 2.89, 2.89, 2.89, 2.92, 2.92, 2.92, 3.61, 3.62], "each_atom's_nearest_in_the_slab_ang": ["Se 5.59", "Se 3.19", "Se 5.41", "Se 3.08", "Se 3.22", "Se 3.16"], "heights_over_the_clean_slab's_highest_atom_but_H_ang": [5.33, 3.04, 5.27, 2.95, 3.05, 3.07], "largest_move_of_a_slab_atom_but_H_ang": 0.04, "bader_charge_e": 0.41, "atoms'_Hirshfeld_moments_muB": [0.0, 0.0, 0.0, 0.0, 0.0, 0.0], "moment_of_the_cell_muB": 0.0, "highest_filled_and_lowest_empty_level_on_the_mesh_from_the_vacuum_eV": [-4.27, -3.62], "binding_within_the_cluster_lifted_off_and_frozen_eV": 9.48, "binding_of_that_frozen_cluster_to_the_slab_eV": 1.33, "distance_to_its_periodic_image_ang": 8.6, "atoms_from_its_middle_ang": ["In -0.80 -1.17 1.54", "In 0.60 -2.23 -0.74", "In 0.90 1.21 1.49", "In 2.29 0.11 -0.83", "In -0.65 2.21 -0.74", "In -2.35 -0.13 -0.71"], "nearest_slab_atoms_ang": ["Se 1.47 0.24 -3.80", "Se -1.79 0.22 -3.80", "Se -0.16 -2.61 -3.82", "Se -0.15 3.09 -3.80"]}}, "states_in_HSE06+D3(BJ)": {"flat": {"moment_of_the_cell_muB": 0.0, "highest_filled_and_lowest_empty_level_on_the_mesh_from_the_vacuum_eV": [-3.96, -3.43]}, "heaped": {"moment_of_the_cell_muB": 0.0, "highest_filled_and_lowest_empty_level_on_the_mesh_from_the_vacuum_eV": [-4.27, -3.44]}, "clean slab": {"band_edges_from_the_vacuum_on_a_3x3_mesh_through_Gamma_eV": [-5.48, -3.44]}, "D3's_part_of_heaped_less_flat_which_can_jump_with_coordination_eV": 0.7}, "lone_adatom": {"binding_against_the_free_atom_eV": {"r²SCAN+rVV10": 0.91, "PBEsol": 0.98, "rev-vdW-DF2": 0.94, "HSE06+D3(BJ)": 1.1}, "in_r²SCAN+rVV10": {"each_atom's_nearest_in_the_slab_ang": ["Se 2.96, Se 2.97"], "heights_over_the_clean_slab's_highest_atom_but_H_ang": [2.43], "largest_move_of_a_slab_atom_but_H_ang": 0.04, "bader_charge_e": 0.45, "atoms'_Hirshfeld_moments_muB": [0.3], "moment_of_the_cell_muB": 1.0, "highest_filled_and_lowest_empty_level_on_the_mesh_from_the_vacuum_eV": [-3.47, -3.2]}}, "free_atom's_unpaired_electrons": {"r²SCAN+rVV10": 1.0, "PBEsol": 1.0, "rev-vdW-DF2": 1.0, "HSE06+D3(BJ)": 1.0}, "clean_slab_in_r²SCAN+rVV10": {"band_edges_from_the_vacuum_on_a_3x3_mesh_through_Gamma_eV": [-5.35, -3.64]}, "other_runs": "Those of the lone adatom, the clean slab and the other references are in this pair's record of two atoms, and each smaller cluster's in its own.", "notes_on_the_results": {"doubts": ["With 5 In a learned potential gave a lower structure that came too near its periodic image, such as an endless chain, so a larger cell may hold a lower and longer shape."]}, "run_times": ["relaxations with a learned potential, and not DFT, 5 runs (54 atoms): 1 to 27 s each on one shared H100.", "search for a cluster's structures on the learned potential PET-MAD-S v1.6.0 (54 atoms): 284 s on 8 vCPUs (AMD EPYC).", "search for a cluster's structures on the learned potential PET-OMat-S v1.0.0 (54 atoms): 228 s on 8 vCPUs (AMD EPYC).", "r²SCAN+rVV10 points of a first look at a cluster, in the DFT code, 10 runs (54 atoms): 113 to 530 s each on 8 vCPUs (AMD EPYC, AMD EPYC 9755, Intel Xeon).", "r²SCAN+rVV10 points of a first look at a cluster (first steps chosen on PET-MAD-S v1.6.0, corrected to them), in the DFT code, 4 runs (54 atoms): 101 to 532 s each on 8 vCPUs (AMD EPYC, Intel Xeon).", "r²SCAN+rVV10 points of a first look at a cluster (first steps chosen on PET-OMat-S v1.0.0, corrected to them), in the DFT code, 7 runs (54 atoms): 115 to 327 s each on 8 vCPUs (AMD EPYC, Intel Xeon).", "r²SCAN+rVV10 points that relax a cluster (first steps chosen on PET-OMat-S v1.0.0, corrected to them), in the DFT code, 2 runs (54 atoms): 79 to 153 s each on 8 vCPUs (AMD EPYC, Intel Xeon).", "r²SCAN+rVV10 points that relax a cluster, in the DFT code, 5 runs (54 atoms): 22 to 154 s each on 8 vCPUs (AMD EPYC, Intel Xeon).", "r²SCAN+rVV10 points that relax a cluster (first steps chosen on PET-MAD-S v1.6.0, corrected to them), in the DFT code (54 atoms): 74 s on 8 vCPUs (AMD EPYC).", "r²SCAN+rVV10 points that relax a cluster, with the search for lower states (first steps chosen on PET-OMat-S v1.0.0, corrected to them), in the DFT code (54 atoms): 438 s on 16 vCPUs (Intel Xeon).", "r²SCAN+rVV10 points that relax a cluster, with the search for lower states, in the DFT code, 2 runs (54 atoms): 335 to 411 s each on 16 vCPUs (AMD EPYC).", "r²SCAN+rVV10 points that relax a cluster, with the search for lower states (first steps chosen on PET-MAD-S v1.6.0, corrected to them), in the DFT code (54 atoms): 323 s on 16 vCPUs (AMD EPYC).", "PBEsol points that relax a cluster, with the search for lower states (first steps chosen on PET-OMat-S v1.0.0, corrected to them), in the DFT code (54 atoms): 121 s on 16 vCPUs (AMD EPYC).", "rev-vdW-DF2 points that relax a cluster, with the search for lower states (first steps chosen on PET-OMat-S v1.0.0, corrected to them), in the DFT code (54 atoms): 165 s on 16 vCPUs (AMD EPYC).", "HSE06+D3(BJ) single point of a cluster on its slab, with the search for lower states, in the DFT code, 2 runs (54 atoms): 775 to 2,588 s each on 32 vCPUs (AMD EPYC, Intel Xeon).", "r²SCAN+rVV10 single points of a cluster lifted off its slab, with the search for lower states, in the DFT code, 2 runs (6 atoms): 342 to 634 s each on 8 vCPUs (AMD EPYC 9755, Intel Xeon).", "PBEsol points that relax a cluster, with the search for lower states (first steps chosen on PET-MAD-S v1.6.0, corrected to them), in the DFT code (54 atoms): 429 s on 16 vCPUs (Intel Xeon).", "rev-vdW-DF2 points that relax a cluster, with the search for lower states (first steps chosen on PET-MAD-S v1.6.0, corrected to them), in the DFT code (54 atoms): 376 s on 16 vCPUs (AMD EPYC)."]}